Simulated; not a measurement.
{"material": "amorphous As₂₉Ge₂₆S₂₈.₄Se₁₆.₆", "family": "chalcogenide glasses", "design": {"Ge": 26, "As": 29, "Sb": 0, "Si": 0, "Ga": 0, "chalcogens": {"S": 63, "Se": 37}}, "nominal_atomic_percent": {"As": 29, "Ge": 26, "S": 28.35, "Se": 16.65}, "method": "One small cell of this glass, which a learned potential quenched from the melt. r²SCAN-D3 in the DFT code relaxed the atoms without spin, in a cell whose volume the potential had set, and HSE06 was run on the result. A gap lies between a cell's highest filled and lowest empty levels at Γ. The gap without tail states leaves about four orbitals per hundred atoms out of each band. The formation energy is from the elements' crystals, with no correction. The quench is many orders of magnitude faster than any real melt's, and the glass has no hydrogen or pores, so a deposited film may be denser or lighter. This composition may crystallise or unmix when it is really melted. In tests r²SCAN-D3 lowered the potential's resting cells by 20 to 75 meV/atom, so the potential's structures are approximate.", "check_against_measurements": "None of these values has been checked against measurements.", "atoms_in_the_cell": {"As": 22, "Ge": 20, "S": 22, "Se": 13}, "shows_crystalline_order": false, "formation_energy_ev_per_atom": -0.099, "r2scan_gap_ev": 0.538, "r2scan_gap_without_tail_states_ev": 1.567, "hse06_gap_ev": 0.871, "hse06_gap_without_tail_states_ev": 2.02, "relaxation": {"converged": true, "steps": 11, "energy_change_ev": -2.069, "largest_force_left_ev_per_angstrom": 0.043}, "structure_from_the_learned_potential": {"cubic_cell_side_angstrom": 12.815, "positions_angstrom": {"As": [[10.169, 3.962, 9.076], [11.973, 12.248, 12.574], [8.605, 3.308, 12.32], [5.739, 2.917, 2.955], [11.196, 2.542, 5.216], [6.805, 5.006, 1.115], [11.602, 8.889, 1.424], [1.948, 0.956, 9.131], [12.759, 9.284, 7.051], [10.723, 0.326, 8.502], [10.229, 10.45, 0.015], [3.928, 12.735, 2.421], [3.828, 2.238, 1.483], [9.696, 9.868, 5.75], [9.0, 3.69, 4.724], [10.938, 3.255, 11.294], [11.01, 9.946, 8.83], [10.221, 0.236, 5.172], [7.318, 3.833, 10.272], [8.245, 0.896, 11.752], [0.037, 12.016, 8.915], [10.595, 0.828, 10.943]], "Ge": [[11.233, 6.149, 8.678], [7.385, 6.463, 5.528], [3.662, 8.069, 3.426], [7.458, 7.368, 1.091], [6.199, 9.605, 6.539], [4.514, 10.318, 9.756], [4.731, 2.083, 5.057], [9.49, 7.493, 6.461], [2.963, 10.328, 0.056], [0.211, 7.467, 9.881], [8.111, 1.385, 4.669], [1.476, 3.892, 10.453], [1.071, 8.588, 0.376], [5.132, 3.601, 11.355], [3.278, 5.137, 4.642], [11.475, 2.497, 7.654], [0.501, 6.479, 3.697], [8.354, 9.656, 3.696], [10.853, 12.176, 2.982], [6.304, 8.891, 11.68]], "S": [[8.208, 7.722, 11.812], [7.142, 1.181, 2.642], [4.944, 5.36, 12.735], [8.866, 7.625, 2.815], [8.105, 10.608, 7.203], [4.859, 6.019, 3.354], [2.099, 12.065, 1.324], [5.778, 8.849, 1.046], [1.281, 6.851, 11.731], [0.598, 11.458, 6.809], [11.944, 9.264, 10.742], [6.442, 10.923, 10.784], [2.723, 11.231, 10.75], [4.983, 1.65, 12.462], [8.03, 4.44, 6.603], [1.426, 1.636, 11.162], [4.106, 3.868, 6.264], [11.52, 0.854, 1.463], [11.422, 6.292, 6.41], [1.576, 8.471, 8.388], [5.915, 7.445, 7.033], [2.019, 7.137, 1.93]], "Se": [[6.445, 1.008, 6.293], [12.328, 10.294, 3.199], [2.977, 0.561, 4.564], [4.629, 8.007, 10.29], [6.082, 10.05, 4.189], [7.309, 1.51, 9.63], [9.259, 7.547, 8.859], [8.795, 11.315, 1.916], [1.418, 4.173, 3.613], [4.383, 10.842, 7.463], [2.306, 7.174, 5.453], [0.973, 2.927, 7.924], [3.778, 3.859, 9.497]]}}, "structure_relaxed_by_dft": {"cubic_cell_side_angstrom": 12.815, "positions_angstrom": {"As": [[10.086, 4.079, 9.223], [12.019, 12.55, 12.663], [8.537, 3.351, 12.583], [5.706, 2.848, 2.961], [11.084, 2.63, 5.42], [6.947, 5.026, 1.246], [11.758, 9.039, 1.257], [2.032, 1.096, 9.226], [12.75, 9.291, 7.173], [10.849, 0.366, 8.867], [10.312, 10.654, 0.012], [3.929, 12.579, 2.278], [3.838, 2.112, 1.464], [9.81, 9.866, 5.608], [8.881, 3.677, 4.856], [11.012, 3.613, 11.424], [10.72, 9.762, 8.766], [10.18, 0.277, 5.354], [7.37, 4.027, 10.544], [8.197, 0.795, 11.727], [0.254, 12.178, 9.253], [10.544, 1.154, 11.185]], "Ge": [[11.228, 6.143, 8.638], [7.172, 6.246, 5.289], [3.461, 8.099, 3.737], [7.675, 7.307, 0.986], [6.257, 9.455, 6.417], [4.617, 10.162, 9.599], [4.605, 1.882, 4.928], [9.473, 7.317, 6.098], [3.315, 10.338, 12.719], [0.068, 7.467, 10.015], [8.02, 1.379, 4.693], [1.347, 4.013, 10.193], [1.273, 8.786, 0.258], [5.134, 3.705, 11.474], [3.026, 4.966, 4.589], [11.406, 2.531, 7.862], [0.365, 6.423, 3.447], [8.478, 9.582, 3.59], [10.902, 12.271, 3.146], [6.494, 8.835, 11.545]], "S": [[8.457, 7.77, 11.719], [7.168, 1.143, 2.621], [4.951, 5.317, 0.2], [9.156, 7.688, 2.673], [8.124, 10.563, 6.977], [4.667, 6.079, 3.578], [2.105, 11.891, 1.162], [6.079, 8.891, 0.94], [0.924, 6.763, 11.901], [0.506, 11.491, 7.114], [11.647, 9.219, 10.699], [6.62, 10.779, 10.469], [2.975, 11.281, 10.576], [4.988, 1.642, 12.401], [7.756, 4.382, 6.645], [1.395, 1.889, 11.215], [3.896, 3.624, 6.155], [11.617, 0.988, 1.699], [11.498, 6.206, 6.405], [1.473, 8.46, 8.604], [6.133, 7.371, 7.088], [2.058, 7.354, 1.902]], "Se": [[6.293, 0.805, 6.218], [12.22, 10.268, 3.308], [2.835, 0.386, 4.364], [4.673, 7.903, 10.366], [6.156, 9.768, 4.032], [7.509, 1.728, 9.642], [9.348, 7.723, 8.594], [8.948, 11.414, 1.913], [1.269, 4.1, 3.321], [4.379, 10.637, 7.294], [1.931, 6.894, 5.479], [0.974, 2.813, 7.745], [3.773, 4.174, 9.632]]}}, "run_times": ["a learned potential's quench at 0.5 K/ps in LAMMPS, 4 melts to a run, 4 runs (399 to 400 atoms): 7,908 to 7,999 s each on 4 vCPUs (AMD EPYC).", "a learned potential's quench of 6 small cells in LAMMPS (82 atoms): 294 s on 4 vCPUs (AMD EPYC).", "r²SCAN-D3 relaxation, 6 runs (77 to 82 atoms): 85 to 122 s each on 16 vCPUs (AMD EPYC).", "r²SCAN-D3 single point, 6 runs (77 to 82 atoms): 7 to 37 s each on 16 vCPUs (AMD EPYC, Intel Xeon).", "HSE06 single point, 6 runs (77 to 82 atoms): 21 to 79 s each on 16 vCPUs (AMD EPYC, Intel Xeon)."]}